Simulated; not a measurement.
{"series": "Diffusion of Mn along grain boundaries of W (bcc)", "what_changes": "the boundary", "about": "These values are gathered from the members' own records, and the series may have further members that aren't given here. A pair of members is compared in the methods that have both. The methods disagree on it if two put it in opposite orders, each by more than any stated margin, and it's otherwise too close to tell if one is within that margin. Signs are counted likewise. A percentage is null where the mean size is within the margin. Agreement between methods doesn't show that they're right.", "quantities": [{"quantity": "activation energy in the easiest direction, in eV", "methods_and_checks": ["r²SCAN forms and saddles in the DFT code, from a learned potential's search, with the other methods as single points on those structures, scaled to their own lattices. They're at 0 K, with one defect in a small periodic cell. Each activation energy counts from the lowest state in its own cell, so a boundary that binds the mover can have a higher one than the crystal and still carry more. H, B, C, N and O were made to travel only as interstitials. This sort missed its lab check, of activation energies in metals. Differences between guests in one metal were off by 0.41 eV, or 148% of their measured size. Differences between metals' self-diffusion were off by 0.50 eV, or 54% of their measured size. Most guests' measurements are of the triple product, which includes segregation, and were compared with the route's top over the guest in the perfect crystal. The median of three of our higher-energy boundaries stood for a polycrystal. Each was taken in its easiest direction, though a real polycrystal needs the harder ones too."], "members": [{"member": "Σ3 (112)[1-10] symmetric tilt boundary", "r²SCAN": 4.8, "PBEsol": 4.63, "RPBE": 4.38}, {"member": "Σ5 (310)[001] symmetric tilt boundary", "r²SCAN": 3.01, "PBEsol": 2.34, "RPBE": 2.51}, {"member": "Σ3 (111)[1-10] symmetric tilt boundary", "r²SCAN": 2.6, "PBEsol": 3.08, "RPBE": 2.68}], "agreement": {"margin": 0.05, "PBEsol against r²SCAN": {"on_each_member's_sign": {"agree": 3, "disagree": 0}, "on_each_pair's_order": {"agree": 2, "disagree": 1}, "mean_difference": -0.12, "mean_absolute_difference_as_percent_of_the_mean_size": 12.7, "mean_absolute_difference_in_changes_between_members_as_percent_of_their_mean_size": 52.3}, "RPBE against r²SCAN": {"on_each_member's_sign": {"agree": 3, "disagree": 0}, "on_each_pair's_order": {"agree": 2, "disagree": 1}, "mean_difference": -0.28, "mean_absolute_difference_as_percent_of_the_mean_size": 9.6, "mean_absolute_difference_in_changes_between_members_as_percent_of_their_mean_size": 26.4}}}, {"quantity": "segregation energy of the lowest state, in eV (negative where it's bound)", "methods_and_checks": ["r²SCAN forms and saddles in the DFT code, from a learned potential's search, with the other methods as single points on those structures, scaled to their own lattices. They're at 0 K, with one defect in a small periodic cell. Each activation energy counts from the lowest state in its own cell, so a boundary that binds the mover can have a higher one than the crystal and still carry more. H, B, C, N and O were made to travel only as interstitials. This sort missed its lab check, of activation energies in metals. Differences between guests in one metal were off by 0.41 eV, or 148% of their measured size. Differences between metals' self-diffusion were off by 0.50 eV, or 54% of their measured size. Most guests' measurements are of the triple product, which includes segregation, and were compared with the route's top over the guest in the perfect crystal. The median of three of our higher-energy boundaries stood for a polycrystal. Each was taken in its easiest direction, though a real polycrystal needs the harder ones too."], "members": [{"member": "Σ3 (112)[1-10] symmetric tilt boundary", "r²SCAN": -0.19, "PBEsol": -0.22, "RPBE": -0.18}, {"member": "Σ5 (310)[001] symmetric tilt boundary", "r²SCAN": -0.38, "PBEsol": -0.5, "RPBE": -0.41}, {"member": "Σ3 (111)[1-10] symmetric tilt boundary", "r²SCAN": -1.17, "PBEsol": -1.65, "RPBE": -1.34}], "agreement": {"margin": 0.05, "PBEsol against r²SCAN": {"on_each_member's_sign": {"agree": 3, "disagree": 0}, "on_each_pair's_order": {"agree": 3, "disagree": 0}, "mean_difference": -0.21, "mean_absolute_difference_as_percent_of_the_mean_size": 36.2, "mean_absolute_difference_in_changes_between_members_as_percent_of_their_mean_size": 45.9}, "RPBE against r²SCAN": {"on_each_member's_sign": {"agree": 3, "disagree": 0}, "on_each_pair's_order": {"agree": 3, "disagree": 0}, "mean_difference": -0.0633, "mean_absolute_difference_as_percent_of_the_mean_size": 12.1, "mean_absolute_difference_in_changes_between_members_as_percent_of_their_mean_size": 18.4}}}, {"quantity": "activation energy in the easiest direction less the perfect crystal's, in eV", "methods_and_checks": ["r²SCAN forms and saddles in the DFT code, from a learned potential's search, with the other methods as single points on those structures, scaled to their own lattices. They're at 0 K, with one defect in a small periodic cell. Each activation energy counts from the lowest state in its own cell, so a boundary that binds the mover can have a higher one than the crystal and still carry more. H, B, C, N and O were made to travel only as interstitials. This sort missed its lab check, of activation energies in metals. Differences between guests in one metal were off by 0.41 eV, or 148% of their measured size. Differences between metals' self-diffusion were off by 0.50 eV, or 54% of their measured size. Most guests' measurements are of the triple product, which includes segregation, and were compared with the route's top over the guest in the perfect crystal. The median of three of our higher-energy boundaries stood for a polycrystal. Each was taken in its easiest direction, though a real polycrystal needs the harder ones too."], "members": [{"member": "Σ3 (112)[1-10] symmetric tilt boundary", "r²SCAN": -0.6, "PBEsol": -0.28, "RPBE": -0.35}, {"member": "Σ5 (310)[001] symmetric tilt boundary", "r²SCAN": -2.39, "PBEsol": -2.57, "RPBE": -2.22}, {"member": "Σ3 (111)[1-10] symmetric tilt boundary", "r²SCAN": -2.8, "PBEsol": -1.83, "RPBE": -2.05}], "agreement": {"margin": 0.05, "PBEsol against r²SCAN": {"on_each_member's_sign": {"agree": 3, "disagree": 0}, "on_each_pair's_order": {"agree": 2, "disagree": 1}, "mean_difference": 0.37, "mean_absolute_difference_as_percent_of_the_mean_size": 25.4, "mean_absolute_difference_in_changes_between_members_as_percent_of_their_mean_size": 52.3}, "RPBE against r²SCAN": {"on_each_member's_sign": {"agree": 3, "disagree": 0}, "on_each_pair's_order": {"agree": 2, "disagree": 1}, "mean_difference": 0.39, "mean_absolute_difference_as_percent_of_the_mean_size": 20.2, "mean_absolute_difference_in_changes_between_members_as_percent_of_their_mean_size": 26.4}}}, {"quantity": "activation energy of that mover's dilute flux in the easiest direction less the perfect crystal's, in eV (with the segregation energy counted)", "methods_and_checks": ["r²SCAN forms and saddles in the DFT code, from a learned potential's search, with the other methods as single points on those structures, scaled to their own lattices. They're at 0 K, with one defect in a small periodic cell. Each activation energy counts from the lowest state in its own cell, so a boundary that binds the mover can have a higher one than the crystal and still carry more. H, B, C, N and O were made to travel only as interstitials. This sort missed its lab check, of activation energies in metals. Differences between guests in one metal were off by 0.41 eV, or 148% of their measured size. Differences between metals' self-diffusion were off by 0.50 eV, or 54% of their measured size. Most guests' measurements are of the triple product, which includes segregation, and were compared with the route's top over the guest in the perfect crystal. The median of three of our higher-energy boundaries stood for a polycrystal. Each was taken in its easiest direction, though a real polycrystal needs the harder ones too."], "members": [{"member": "Σ3 (112)[1-10] symmetric tilt boundary", "r²SCAN": -0.79, "PBEsol": -0.5, "RPBE": -0.53}, {"member": "Σ5 (310)[001] symmetric tilt boundary", "r²SCAN": -2.77, "PBEsol": -3.08, "RPBE": -2.63}, {"member": "Σ3 (111)[1-10] symmetric tilt boundary", "r²SCAN": -3.97, "PBEsol": -3.48, "RPBE": -3.39}], "agreement": {"margin": 0.05, "PBEsol against r²SCAN": {"on_each_member's_sign": {"agree": 3, "disagree": 0}, "on_each_pair's_order": {"agree": 3, "disagree": 0}, "mean_difference": 0.157, "mean_absolute_difference_as_percent_of_the_mean_size": 14.5, "mean_absolute_difference_in_changes_between_members_as_percent_of_their_mean_size": 25.2}, "RPBE against r²SCAN": {"on_each_member's_sign": {"agree": 3, "disagree": 0}, "on_each_pair's_order": {"agree": 3, "disagree": 0}, "mean_difference": 0.327, "mean_absolute_difference_as_percent_of_the_mean_size": 13.0, "mean_absolute_difference_in_changes_between_members_as_percent_of_their_mean_size": 13.8}}}]}